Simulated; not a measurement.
{"material": "P6₃22 SrTa₄O₁₁(10-12) on P6₃/mmc MoS₂(0001)", "family": "junctions of semiconductors and insulators", "design": {"substrate": "MoS2", "film": "SrTa4O11", "fit": 1}, "method": "One abrupt interface between two stoichiometric slabs in vacuum, at 0 K, with the film strained to the substrate. Indices are on the axes of each space group's standard setting. Each crystal was relaxed beforehand in r²SCAN+rVV10 in VASP. The learned potential PET-MAD ranked its faces and endings, and with D3 chose the arrangement, and but for magnetic metals and some other magnets set the film's thinning and inner displacements and each slab's far face, which DFT holds as they are. r²SCAN+rVV10 in our DFT code (PAW, 480 eV, dipole correction) relaxed up to 6 Å on each side of the interface, and the same atoms of each slab alone, for up to three pairs of endings. The values are those of the pair with the highest work of separation less the cost of its two cuts, which is the potential's less what the bare slabs gain in DFT. Band edges are those of the unstrained bulk crystals in HSE06, plus any spin–orbit shift from r²SCAN in VASP, lined up by the atoms' potentials in each slab's middle, and followed to the interface along any field there.", "check_against_measurements": {"summary": "The valence offsets were compared with published measurements on 103 pairs, whatever face was measured, and the conduction offsets on 40, many of them derived from measured gaps. They were 0.91 and 0.93 eV off (root mean square). Half of the valence offsets were within 0.38 eV, but 19 missed by over 1 eV, and the worst by 3.9 eV. Sorted afterwards, those with a face that is said to be made neutral by a partly filled plane, or with a warning of a field, did no better than predicting no change, and those with a gap of over 6 eV were about 1.2 eV off. The work and the dipole are unchecked. About a fifth of the library was added after this comparison: most of its magnets, ordered alloys and semimetals, every crystal of over 24 atoms, and those with Pr, Nd or a noble gas.", "properties": {"valence offset": {"bar": "missed, with a mean error in a change of 0.92 eV, against a bar of 0.35 and 1.76 for predicting no change", "least_change_taken_as_resolved": "0.95 eV"}, "conduction offset": {"bar": "missed, with a mean error in a change of 0.70 eV, against a bar of 0.35 and 1.42 for predicting no change", "least_change_taken_as_resolved": "0.95 eV"}}}, "warnings": ["Only those faces of SrTa₄O₁₁ that have small cells were tried, so it may have one of lower energy.", "Nothing tests how far the two crystals would react in time, or whether this interface could be grown. Other faces, endings or oxygen contents can give very different values."], "substrate": {"formula": "MoS2", "space_group": "P6_3/mmc", "lattice_lengths_A": [3.175, 3.175, 12.402], "face": "(0001)", "cells_in_the_ending": 1, "outer_planes_before_relaxing": "S, Mo at 1.6 Å", "on_the_relaxed_bare_face": "each element's outermost atom lies at a depth of 0.0 Å for S and 1.6 Å for Mo", "hse06_gap_eV": 1.45, "r2scan_rvv10_gap_without_spin_orbit_coupling_eV": 1.01, "spin_orbit_coupling_included": true, "bare_ionisation_energy_eV": 5.73, "bare_electron_affinity_eV": 4.29}, "film": {"formula": "SrTa4O11", "space_group": "P6_322", "lattice_lengths_A": [6.243, 6.243, 12.349], "face": "(10-12)", "cells_in_the_ending": 1, "outer_planes_before_relaxing": "Ta₂O₂, O₃ at 0.5 Å, O₃ at 0.6 Å, SrTaO at 1.0 Å", "on_the_relaxed_bare_face": "each element's outermost atom lies at a depth of 0.0 Å for O, 0.6 Å for Ta and 0.8 Å for Sr", "note": "The lattice lengths are the unstrained crystal's, and the bare levels the strained film's.", "hse06_gap_eV": 4.91, "r2scan_rvv10_gap_without_spin_orbit_coupling_eV": 4.09, "spin_orbit_coupling_included": true, "bare_ionisation_energy_eV": 7.54, "bare_electron_affinity_eV": 2.63}, "fit": "1 cell of SrTa₄O₁₁(10-12) on 12 of MoS₂(0001), with [1-210] along [11-20], in 104.7 Å² and 304 atoms; the film is strained by +1.7% and +0.5% in the plane and −1.0% along its normal", "values": {"valence_offset_eV": -1.35, "conduction_offset_eV": 2.11, "work_of_separation_J_per_m2": 0.43, "shortest_distance_across_A": 2.72, "interface_dipole_eV": 0.45, "alignment": "straddling (type I), with the lower conduction edge in MoS₂ and the higher valence edge in MoS₂"}, "standard_errors": {}, "definitions": {"valence_offset_eV": "The film's valence edge less the substrate's.", "conduction_offset_eV": "The film's conduction edge less the substrate's.", "work_of_separation_J_per_m2": "The energy to part the interface into two relaxed slabs, with the film still strained.", "shortest_distance_across_A": "The shortest distance between an atom of the substrate and one of the film.", "interface_dipole_eV": "How far joining raises the film's levels against the substrate's, from where a common vacuum level puts them."}, "search": ["the learned potential PET-MAD, with D3's dispersion, relaxed 32 placings of 2 pairs of endings, and has a work of separation of 0.51 J/m² for this one", "MoS₂ ends, before relaxing and in one cell of its face, in S, Mo at 1.6 Å", "SrTa₄O₁₁ ends, before relaxing and in one cell of its face, in Ta₂O₂, O₃ at 0.5 Å, O₃ at 0.6 Å, SrTaO at 1.0 Å", "SrTa₄O₁₁ is chiral, and the search may have laid it in either hand"], "other_endings": ["in the same DFT with SrTa₄O₁₁ ending in O, Ta₂O₂ at 1.2 Å, O₅ at 1.7 Å, SrTaO at 2.1 Å (the cut goes through a plane of Ta₂O₄, and leaves it partly filled, with O), which ranks 0.15 J/m² behind: valence offset −2.36 eV, conduction offset +1.10 eV, dipole +0.43 eV and work of separation 0.26 J/m², with a bare ionisation energy of 8.53 eV for SrTa₄O₁₁ and O–S nearest across (its joined cell's furthest atom, of O, moved 1.05 Å; less sure, for a rearranged bare slab)"], "bonding": "shortest distance across 2.72 Å (Ta–S, the film's atom first); contacts within 1.17 times their covalent radii and 0.7 Å of both atoms' shortest: Ta–S 1.9 per nm² at 2.72–2.94 Å, Sr–S 1.0 per nm² at 3.28 Å", "structure": {"cell_A": [[-6.35, 0.0, 0.0], [0.0, -16.497, 0.0], [0.0, 0.0, 57.6]], "symbols": "S Mo S S Mo S S Mo S S Mo S S Mo S S Mo S S Mo S S Mo S S Mo S S Mo S S Mo S S Mo S S Mo S S Mo S S Mo S S Mo S S Mo S S Mo S S Mo S S Mo S S Mo S S Mo S S Mo S S Mo S S Mo S S Mo S S Mo S S Mo S S Mo S S Mo S S Mo S S Mo S S Mo S S Mo S S Mo S S Mo S S Mo S S Mo S S Mo S S Mo S S Mo S S Mo S S Mo S S Mo S S Mo S S Mo S S Mo S S Mo S O O Ta Ta O O O O O O Sr Ta O O Ta Ta O O O O Sr Ta O O O O O O Ta Ta O O O O Ta Ta O O O O O O Sr Ta O O Ta Ta O O O O Sr Ta O O O O O O Ta Ta O O O O Ta Ta O O O O O O Sr Ta O O Ta Ta O O O O Sr Ta O O O O O O Ta Ta O O O O Ta Ta O O O O O O Sr Ta O O Ta Ta O O O O Sr Ta O O O O O O Ta Ta O O O O Ta Ta O O O O O O Sr Ta O O Ta Ta O O O O Sr Ta O O O O O O Ta Ta O O", "substrate_atoms": 144, "positions_from_the_learned_potential_A": [[-3.18, -12.83, 7.28], [-4.76, -11.91, 8.84], [-3.18, -12.83, 10.39], [-4.76, -11.91, 13.44], [-3.17, -12.83, 15.0], [-4.76, -11.91, 16.55], [-3.17, -12.83, 19.64], [-4.76, -11.91, 21.2], [-3.17, -12.83, 22.76], [-4.79, -11.9, 25.75], [-3.2, -12.83, 27.31], [-4.82, -11.94, 28.84], [-0.0, -12.83, 7.28], [-1.59, -11.91, 8.84], [-0.0, -12.83, 10.39], [-1.59, -11.91, 13.44], [0.0, -12.83, 15.0], [-1.59, -11.91, 16.55], [0.0, -12.83, 19.64], [-1.59, -11.91, 21.2], [0.0, -12.83, 22.76], [-1.62, -11.89, 25.75], [-0.04, -12.82, 27.28], [-1.62, -11.92, 28.88], [-1.59, -10.08, 7.28], [-3.18, -9.16, 8.84], [-1.59, -10.08, 10.39], [-3.17, -9.16, 13.44], [-1.59, -10.08, 15.0], [-3.17, -9.16, 16.55], [-1.59, -10.08, 19.64], [-3.17, -9.16, 21.2], [-1.59, -10.08, 22.76], [-3.2, -9.16, 25.77], [-1.63, -10.09, 27.34], [-3.22, -9.18, 28.88], [-3.18, -7.33, 7.28], [-4.76, -6.42, 8.84], [-3.18, -7.33, 10.39], [-4.76, -6.42, 13.44], [-3.17, -7.33, 15.0], [-4.76, -6.42, 16.55], [-3.17, -7.33, 19.64], [-4.76, -6.42, 21.2], [-3.17, -7.33, 22.76], [-4.76, -6.41, 25.77], [-3.18, -7.34, 27.33], [-4.76, -6.42, 28.89], [-4.76, -10.08, 7.28], [-0.0, -9.16, 8.84], [-4.76, -10.08, 10.39], [0.0, -9.16, 13.44], [-4.76, -10.08, 15.0], [0.0, -9.16, 16.55], [-4.76, -10.08, 19.64], [0.0, -9.16, 21.2], [-4.76, -10.08, 22.76], [-0.03, -9.16, 25.78], [-4.78, -10.08, 27.33], [-0.04, -9.14, 28.89], [-0.0, -7.33, 7.28], [-1.59, -6.42, 8.84], [-0.0, -7.33, 10.39], [-1.59, -6.42, 13.44], [0.0, -7.33, 15.0], [-1.59, -6.42, 16.55], [0.0, -7.33, 19.64], [-1.59, -6.42, 21.2], [0.0, -7.33, 22.76], [-1.59, -6.41, 25.77], [-6.35, -7.31, 27.32], [-1.57, -6.42, 28.87], [-1.59, -4.58, 7.28], [-3.18, -3.67, 8.84], [-1.59, -4.58, 10.39], [-3.17, -3.67, 13.44], [-1.59, -4.58, 15.0], [-3.17, -3.67, 16.55], [-1.59, -4.58, 19.64], [-3.17, -3.67, 21.2], [-1.59, -4.58, 22.76], [-3.16, -3.66, 25.79], [-1.57, -4.59, 27.33], [-3.15, -3.68, 28.88], [-3.18, -1.83, 7.28], [-4.76, -0.92, 8.84], [-3.18, -1.83, 10.39], [-4.76, -0.92, 13.44], [-3.17, -1.83, 15.0], [-4.76, -0.92, 16.55], [-3.17, -1.83, 19.64], [-4.76, -0.92, 21.2], [-3.17, -1.83, 22.76], [-4.74, -0.93, 25.78], [-3.16, -1.83, 27.35], [-4.73, -0.92, 28.88], [-4.76, -4.58, 7.28], [-0.0, -3.67, 8.84], [-4.76, -4.58, 10.39], [0.0, -3.67, 13.44], [-4.76, -4.58, 15.0], [0.0, -3.67, 16.55], [-4.76, -4.58, 19.64], [0.0, -3.67, 21.2], [-4.76, -4.58, 22.76], [-6.33, -3.66, 25.79], [-4.76, -4.59, 27.34], [-6.33, -3.67, 28.91], [-0.0, -1.83, 7.28], [-1.59, -0.92, 8.84], [-0.0, -1.83, 10.39], [-1.59, -0.92, 13.44], [0.0, -1.83, 15.0], [-1.59, -0.92, 16.55], [0.0, -1.83, 19.64], [-1.59, -0.92, 21.2], [0.0, -1.83, 22.76], [-1.57, -0.92, 25.8], [-6.32, -1.84, 27.35], [-1.55, -0.89, 28.9], [-1.59, -15.58, 7.28], [-3.18, -14.66, 8.84], [-1.59, -15.58, 10.39], [-3.17, -14.66, 13.44], [-1.59, -15.58, 15.0], [-3.17, -14.66, 16.55], [-1.59, -15.58, 19.64], [-3.17, -14.66, 21.2], [-1.59, -15.58, 22.76], [-3.18, -14.66, 25.76], [-1.59, -15.56, 27.32], [-3.18, -14.64, 28.87], [-4.76, -15.58, 7.28], [-0.0, -14.66, 8.84], [-4.76, -15.58, 10.39], [0.0, -14.66, 13.44], [-4.76, -15.58, 15.0], [0.0, -14.66, 16.55], [-4.76, -15.58, 19.64], [0.0, -14.66, 21.2], [-4.76, -15.58, 22.76], [-0.01, -14.67, 25.75], [-4.76, -15.58, 27.32], [-0.01, -14.62, 28.85], [-5.8, -0.91, 50.32], [-3.21, -11.11, 50.3], [-1.01, -0.2, 49.65], [-0.01, -8.26, 49.66], [-3.93, -5.81, 50.11], [-1.71, -8.86, 50.13], [-4.33, -14.16, 49.89], [-4.64, -3.1, 49.88], [-4.65, -8.84, 50.14], [-2.81, -0.73, 50.08], [-2.21, -13.04, 49.45], [-5.2, -4.82, 49.35], [-0.17, -6.4, 49.52], [-0.67, -14.91, 49.34], [-4.27, -1.4, 48.98], [-3.24, -9.8, 49.1], [-1.0, -0.89, 48.01], [-0.01, -9.05, 48.07], [-0.71, -3.97, 48.68], [-6.29, -12.54, 48.36], [-2.31, -6.05, 48.21], [-5.21, -14.2, 48.33], [-3.02, -2.35, 47.78], [-4.49, -10.64, 47.75], [-4.71, -16.22, 48.08], [-4.46, -4.96, 47.65], [-2.01, -10.97, 47.9], [-3.69, -13.3, 47.51], [-0.1, -10.91, 47.24], [-1.04, -2.76, 47.25], [-2.78, -8.38, 47.42], [-5.39, -2.28, 47.35], [-2.25, -4.1, 46.38], [-5.98, -14.35, 46.29], [-4.25, -3.59, 46.19], [-3.33, -11.86, 46.21], [-0.73, -9.65, 45.87], [-5.38, -11.69, 45.79], [-1.18, -1.56, 45.69], [-1.62, -6.57, 45.8], [-1.44, -12.27, 45.86], [-6.22, -3.98, 45.83], [-5.45, -0.13, 45.54], [-2.26, -8.46, 45.55], [-3.23, -10.19, 45.27], [-3.83, -2.15, 45.03], [-1.28, -4.93, 44.78], [-0.04, -13.18, 44.78], [-3.96, -4.93, 44.78], [-3.69, -13.18, 44.78], [-3.83, -7.71, 44.54], [-3.23, -16.18, 44.3], [-5.42, -9.65, 44.12], [-2.24, -1.4, 44.12], [-6.2, -5.84, 43.78], [-1.46, -14.08, 43.77], [-1.65, -3.28, 43.8], [-1.25, -8.4, 43.74], [-5.42, -14.68, 43.72], [-0.66, -0.36, 43.5], [-3.39, -14.47, 43.34], [-4.28, -6.22, 43.34], [-6.01, -11.97, 43.3], [-2.25, -5.81, 43.18], [-5.42, -7.64, 42.36], [-2.84, -1.47, 42.24], [-1.1, -7.23, 42.19], [-0.22, -15.47, 42.2], [-3.84, -13.09, 42.04], [-2.24, -15.27, 41.82], [-4.42, -5.04, 41.8], [-4.63, -15.87, 41.77], [-3.03, -7.61, 41.76], [-4.82, -10.17, 41.74], [-2.24, -3.8, 41.42], [-5.42, -12.05, 41.42], [-0.05, -13.77, 41.24], [-0.66, -5.73, 41.0], [-4.46, -8.51, 40.76], [-3.22, -0.27, 40.76], [-0.79, -8.51, 40.76], [-0.52, -0.27, 40.76], [-0.66, -11.29, 40.51], [-0.05, -3.26, 40.27], [-2.24, -13.23, 40.1], [-5.42, -4.98, 40.09], [-3.03, -9.41, 39.76], [-4.63, -1.16, 39.74], [-4.82, -6.86, 39.77], [-4.42, -11.98, 39.71], [-2.24, -1.76, 39.69], [-3.84, -3.94, 39.47], [-0.22, -1.55, 39.32], [-1.1, -9.8, 39.32], [-2.84, -15.55, 39.27], [-5.42, -9.39, 39.15], [-2.25, -11.22, 38.33], [-6.02, -5.05, 38.21], [-4.28, -10.81, 38.16], [-3.39, -2.55, 38.17], [-0.66, -0.17, 38.01], [-5.42, -2.35, 37.79], [-1.25, -8.62, 37.77], [-1.65, -13.75, 37.71], [-1.46, -2.95, 37.74], [-6.2, -11.19, 37.73], [-5.42, -7.38, 37.39], [-2.24, -15.63, 37.39], [-3.23, -0.85, 37.21], [-3.83, -9.31, 36.98], [-1.28, -12.09, 36.73], [-0.04, -3.85, 36.73], [-3.96, -12.09, 36.73], [-3.69, -3.85, 36.73], [-3.83, -14.87, 36.48], [-3.21, -6.85, 36.26], [-5.46, -0.39, 35.99], [-2.24, -8.58, 36.0], [-6.22, -13.03, 35.69], [-1.44, -4.78, 35.71], [-1.63, -10.46, 35.72], [-1.21, -15.48, 35.79], [-5.4, -5.34, 35.7], [-0.65, -7.54, 35.44], [-3.38, -5.19, 35.29], [-4.25, -13.44, 35.31], [-6.01, -2.66, 35.24], [-2.26, -12.92, 35.14], [-5.44, -14.75, 34.19], [-2.81, -8.66, 34.16], [-1.08, -14.26, 34.23], [-0.19, -6.07, 34.22], [-3.79, -3.74, 33.99], [-2.22, -5.95, 33.78], [-4.45, -12.06, 33.86], [-4.77, -0.8, 33.5], [-4.61, -6.5, 33.76], [-3.08, -14.64, 33.76], [-2.28, -10.91, 33.25], [-5.29, -2.8, 33.21], [-0.05, -4.44, 33.15], [-0.72, -13.0, 32.85], [-4.37, -15.64, 32.58], [-3.22, -7.38, 32.55], [-1.05, -16.03, 33.33], [-0.46, -7.36, 32.74], [-0.8, -2.08, 32.25], [-0.05, -10.49, 32.15], [-2.33, -4.03, 32.01], [-5.19, -12.17, 32.17], [-2.94, -16.28, 31.48], [-4.7, -8.25, 31.62], [-4.74, -13.93, 31.67], [-4.44, -2.84, 31.62], [-2.09, -8.8, 31.55], [-3.84, -11.28, 31.4], [-0.19, -8.74, 31.52], [-1.1, -0.36, 31.74], [-2.97, -6.15, 31.26], [-5.8, -16.18, 31.22]], "relaxed_positions_A": [[-3.18, -12.83, 7.28], [-4.76, -11.91, 8.84], [-3.18, -12.83, 10.39], [-4.76, -11.91, 13.44], [-3.17, -12.83, 15.0], [-4.76, -11.91, 16.55], [-3.17, -12.83, 19.64], [-4.76, -11.91, 21.2], [-3.17, -12.83, 22.76], [-4.78, -11.9, 25.8], [-3.2, -12.83, 27.37], [-4.82, -11.94, 28.89], [-0.0, -12.83, 7.28], [-1.59, -11.91, 8.84], [-0.0, -12.83, 10.39], [-1.59, -11.91, 13.44], [0.0, -12.83, 15.0], [-1.59, -11.91, 16.55], [0.0, -12.83, 19.64], [-1.59, -11.91, 21.2], [0.0, -12.83, 22.76], [-1.63, -11.9, 25.81], [-0.03, -12.83, 27.33], [-1.61, -11.93, 28.93], [-1.59, -10.08, 7.28], [-3.18, -9.16, 8.84], [-1.59, -10.08, 10.39], [-3.17, -9.16, 13.44], [-1.59, -10.08, 15.0], [-3.17, -9.16, 16.55], [-1.59, -10.08, 19.64], [-3.17, -9.16, 21.2], [-1.59, -10.08, 22.76], [-3.2, -9.16, 25.83], [-1.63, -10.08, 27.39], [-3.21, -9.18, 28.94], [-3.18, -7.33, 7.28], [-4.76, -6.42, 8.84], [-3.18, -7.33, 10.39], [-4.76, -6.42, 13.44], [-3.17, -7.33, 15.0], [-4.76, -6.42, 16.55], [-3.17, -7.33, 19.64], [-4.76, -6.42, 21.2], [-3.17, -7.33, 22.76], [-4.75, -6.4, 25.84], [-3.17, -7.34, 27.4], [-4.75, -6.42, 28.96], [-4.76, -10.08, 7.28], [-0.0, -9.16, 8.84], [-4.76, -10.08, 10.39], [0.0, -9.16, 13.44], [-4.76, -10.08, 15.0], [0.0, -9.16, 16.55], [-4.76, -10.08, 19.64], [0.0, -9.16, 21.2], [-4.76, -10.08, 22.76], [-0.02, -9.16, 25.85], [-4.77, -10.09, 27.38], [-0.03, -9.15, 28.95], [-0.0, -7.33, 7.28], [-1.59, -6.42, 8.84], [-0.0, -7.33, 10.39], [-1.59, -6.42, 13.44], [0.0, -7.33, 15.0], [-1.59, -6.42, 16.55], [0.0, -7.33, 19.64], [-1.59, -6.42, 21.2], [0.0, -7.33, 22.76], [-1.58, -6.41, 25.84], [-6.34, -7.32, 27.38], [-1.56, -6.43, 28.95], [-1.59, -4.58, 7.28], [-3.18, -3.67, 8.84], [-1.59, -4.58, 10.39], [-3.17, -3.67, 13.44], [-1.59, -4.58, 15.0], [-3.17, -3.67, 16.55], [-1.59, -4.58, 19.64], [-3.17, -3.67, 21.2], [-1.59, -4.58, 22.76], [-3.16, -3.67, 25.86], [-1.57, -4.59, 27.4], [-3.14, -3.68, 28.96], [-3.18, -1.83, 7.28], [-4.76, -0.92, 8.84], [-3.18, -1.83, 10.39], [-4.76, -0.92, 13.44], [-3.17, -1.83, 15.0], [-4.76, -0.92, 16.55], [-3.17, -1.83, 19.64], [-4.76, -0.92, 21.2], [-3.17, -1.83, 22.76], [-4.74, -0.93, 25.85], [-3.15, -1.84, 27.42], [-4.72, -0.91, 28.96], [-4.76, -4.58, 7.28], [-0.0, -3.67, 8.84], [-4.76, -4.58, 10.39], [0.0, -3.67, 13.44], [-4.76, -4.58, 15.0], [0.0, -3.67, 16.55], [-4.76, -4.58, 19.64], [0.0, -3.67, 21.2], [-4.76, -4.58, 22.76], [-6.32, -3.67, 25.86], [-4.74, -4.59, 27.42], [-6.33, -3.67, 28.98], [-0.0, -1.83, 7.28], [-1.59, -0.92, 8.84], [-0.0, -1.83, 10.39], [-1.59, -0.92, 13.44], [0.0, -1.83, 15.0], [-1.59, -0.92, 16.55], [0.0, -1.83, 19.64], [-1.59, -0.92, 21.2], [0.0, -1.83, 22.76], [-1.56, -0.93, 25.87], [-6.31, -1.84, 27.42], [-1.54, -0.9, 28.97], [-1.59, -15.58, 7.28], [-3.18, -14.66, 8.84], [-1.59, -15.58, 10.39], [-3.17, -14.66, 13.44], [-1.59, -15.58, 15.0], [-3.17, -14.66, 16.55], [-1.59, -15.58, 19.64], [-3.17, -14.66, 21.2], [-1.59, -15.58, 22.76], [-3.18, -14.67, 25.82], [-1.58, -15.57, 27.39], [-3.18, -14.64, 28.93], [-4.76, -15.58, 7.28], [-0.0, -14.66, 8.84], [-4.76, -15.58, 10.39], [0.0, -14.66, 13.44], [-4.76, -15.58, 15.0], [0.0, -14.66, 16.55], [-4.76, -15.58, 19.64], [0.0, -14.66, 21.2], [-4.76, -15.58, 22.76], [-0.0, -14.68, 25.81], [-4.76, -15.58, 27.38], [-0.0, -14.62, 28.91], [-5.8, -0.92, 50.37], [-3.21, -11.12, 50.35], [-1.0, -0.21, 49.7], [-0.01, -8.27, 49.71], [-3.93, -5.82, 50.16], [-1.71, -8.87, 50.17], [-4.33, -14.17, 49.94], [-4.64, -3.11, 49.93], [-4.65, -8.86, 50.19], [-2.81, -0.74, 50.12], [-2.21, -13.05, 49.5], [-5.2, -4.83, 49.4], [-0.17, -6.42, 49.56], [-0.67, -14.92, 49.39], [-4.27, -1.41, 49.02], [-3.23, -9.81, 49.15], [-0.99, -0.91, 48.06], [-0.0, -9.06, 48.12], [-0.71, -3.98, 48.73], [-6.29, -12.55, 48.41], [-2.31, -6.06, 48.26], [-5.2, -14.21, 48.38], [-3.02, -2.36, 47.83], [-4.49, -10.65, 47.8], [-4.71, -16.23, 48.13], [-4.46, -4.97, 47.7], [-2.01, -10.98, 47.95], [-3.69, -13.31, 47.56], [-0.1, -10.92, 47.29], [-1.04, -2.77, 47.3], [-2.78, -8.39, 47.46], [-5.39, -2.3, 47.4], [-2.25, -4.11, 46.43], [-5.98, -14.36, 46.33], [-4.24, -3.6, 46.24], [-3.33, -11.87, 46.26], [-0.73, -9.66, 45.92], [-5.38, -11.7, 45.84], [-1.18, -1.57, 45.74], [-1.62, -6.58, 45.85], [-1.44, -12.29, 45.9], [-6.22, -3.99, 45.88], [-5.45, -0.14, 45.59], [-2.25, -8.47, 45.59], [-3.22, -10.2, 45.32], [-3.83, -2.16, 45.08], [-1.28, -4.94, 44.83], [-0.04, -13.19, 44.83], [-3.96, -4.94, 44.83], [-3.69, -13.19, 44.83], [-3.83, -7.72, 44.59], [-3.23, -16.19, 44.35], [-5.42, -9.66, 44.17], [-2.24, -1.41, 44.17], [-6.2, -5.85, 43.83], [-1.45, -14.09, 43.82], [-1.65, -3.29, 43.85], [-1.24, -8.41, 43.79], [-5.41, -14.69, 43.77], [-0.66, -0.37, 43.55], [-3.39, -14.48, 43.39], [-4.27, -6.23, 43.39], [-6.01, -11.98, 43.35], [-2.24, -5.82, 43.23], [-5.42, -7.65, 42.41], [-2.84, -1.49, 42.29], [-1.1, -7.24, 42.24], [-0.21, -15.48, 42.25], [-3.83, -13.1, 42.08], [-2.24, -15.28, 41.87], [-4.42, -5.05, 41.85], [-4.63, -15.88, 41.81], [-3.03, -7.62, 41.81], [-4.82, -10.18, 41.79], [-2.24, -3.81, 41.46], [-5.41, -12.06, 41.47], [-0.05, -13.78, 41.29], [-0.66, -5.74, 41.05], [-4.45, -8.52, 40.8], [-3.22, -0.28, 40.8], [-0.79, -8.52, 40.81], [-0.52, -0.28, 40.8], [-0.66, -11.3, 40.56], [-0.05, -3.27, 40.32], [-2.24, -13.24, 40.14], [-5.41, -4.99, 40.14], [-3.02, -9.43, 39.81], [-4.63, -1.17, 39.79], [-4.82, -6.87, 39.82], [-4.42, -11.99, 39.76], [-2.24, -1.77, 39.74], [-3.83, -3.95, 39.52], [-0.21, -1.56, 39.36], [-1.1, -9.81, 39.37], [-2.84, -15.56, 39.32], [-5.42, -9.4, 39.2], [-2.24, -11.23, 38.38], [-6.01, -5.07, 38.26], [-4.27, -10.82, 38.21], [-3.39, -2.56, 38.22], [-0.66, -0.18, 38.06], [-5.41, -2.36, 37.84], [-1.25, -8.63, 37.82], [-1.65, -13.76, 37.76], [-1.46, -2.96, 37.79], [-6.2, -11.2, 37.78], [-5.42, -7.39, 37.44], [-2.24, -15.64, 37.44], [-3.22, -0.86, 37.26], [-3.83, -9.32, 37.02], [-1.28, -12.1, 36.78], [-0.04, -3.86, 36.78], [-3.96, -12.1, 36.78], [-3.69, -3.86, 36.78], [-3.83, -14.88, 36.53], [-3.21, -6.86, 36.31], [-5.45, -0.41, 36.04], [-2.24, -8.58, 36.06], [-6.23, -13.06, 35.72], [-1.43, -4.81, 35.75], [-1.62, -10.47, 35.76], [-1.21, -15.48, 35.84], [-5.39, -5.36, 35.76], [-0.65, -7.53, 35.52], [-3.38, -5.19, 35.34], [-4.25, -13.46, 35.37], [-6.03, -2.68, 35.27], [-2.26, -12.92, 35.19], [-5.43, -14.77, 34.24], [-2.81, -8.65, 34.19], [-1.08, -14.26, 34.29], [-0.2, -6.07, 34.29], [-3.79, -3.73, 34.06], [-2.21, -5.95, 33.81], [-4.45, -12.07, 33.92], [-4.76, -0.82, 33.53], [-4.6, -6.49, 33.81], [-3.08, -14.64, 33.82], [-2.3, -10.92, 33.32], [-5.29, -2.8, 33.25], [-0.03, -4.45, 33.19], [-0.72, -13.01, 32.88], [-4.36, -15.62, 32.63], [-3.24, -7.38, 32.58], [-1.06, -16.05, 33.43], [-0.45, -7.45, 32.9], [-0.78, -2.09, 32.31], [-0.05, -10.47, 32.32], [-2.31, -4.02, 32.12], [-5.21, -12.17, 32.25], [-2.93, -16.26, 31.53], [-4.71, -8.2, 31.6], [-4.7, -13.92, 31.71], [-4.45, -2.87, 31.66], [-2.08, -8.76, 31.52], [-3.91, -11.24, 31.45], [-0.19, -8.75, 31.64], [-1.1, -0.35, 31.82], [-2.94, -6.13, 31.31], [-5.82, -16.15, 31.28]], "largest_force_eV_per_A": 0.06}, "run_times": ["structure search with the learned potential PET-MAD and D3 (304 atoms): 1,189 s on 16 vCPUs (AMD EPYC).", "r²SCAN+rVV10 potentials and edges of a bulk crystal in our DFT code, 2 runs (6 to 32 atoms): 5 to 9 s each on 16 vCPUs (AMD EPYC, Intel Xeon).", "HSE06 band edges of a bulk crystal in our DFT code (6 atoms): 6 s on 16 vCPUs (AMD EPYC).", "HSE06 band edges of a bulk crystal in our DFT code (32 atoms): 24 s on 60 vCPUs (AMD EPYC).", "r²SCAN+rVV10 relaxation of a slab in our DFT code, 2 runs (304 atoms): 1,028 to 1,550 s each on 60 vCPUs (Intel Xeon).", "r²SCAN+rVV10 single point of a slab in our DFT code, 2 runs (304 atoms): 300 to 432 s each on 60 vCPUs (Intel Xeon).", "r²SCAN+rVV10 relaxation of a slab in our DFT code, 3 runs (144 to 160 atoms): 105 to 340 s each on 16 vCPUs (AMD EPYC).", "r²SCAN+rVV10 single point of a slab in our DFT code, 3 runs (144 to 160 atoms): 98 to 162 s each on 16 vCPUs (Intel Xeon)."]}